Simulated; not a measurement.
{"material": "F-43m SiC(100) on Pnma Sr₃GeO(010)", "family": "junctions of semiconductors and insulators", "design": {"substrate": "Sr3GeO", "film": "SiC", "fit": 1}, "method": "One abrupt interface between two stoichiometric slabs in vacuum, at 0 K, with the film strained to the substrate. Indices are on the axes of each space group's standard setting. Each crystal was relaxed beforehand in r²SCAN+rVV10 in VASP. The learned potential PET-MAD ranked its faces and endings, and with D3 chose the arrangement, and but for magnetic metals and some other magnets set the film's thinning and inner displacements and each slab's far face, which DFT holds as they are. r²SCAN+rVV10 in our DFT code (PAW, 480 eV, dipole correction) relaxed up to 6 Å on each side of the interface, and the same atoms of each slab alone, for up to three pairs of endings. The values are those of the pair with the highest work of separation less the cost of its two cuts, which is the potential's less what the bare slabs gain in DFT. Band edges are those of the unstrained bulk crystals in HSE06, plus any spin–orbit shift from r²SCAN in VASP, lined up by the atoms' potentials in each slab's middle, and followed to the interface along any field there.", "check_against_measurements": {"summary": "The valence offsets were compared with published measurements on 103 pairs, whatever face was measured, and the conduction offsets on 40, many of them derived from measured gaps. They were 0.91 and 0.93 eV off (root mean square). Half of the valence offsets were within 0.38 eV, but 19 missed by over 1 eV, and the worst by 3.9 eV. Sorted afterwards, those with a face that is said to be made neutral by a partly filled plane, or with a warning of a field, did no better than predicting no change, and those with a gap of over 6 eV were about 1.2 eV off. The work and the dipole are unchecked. About a fifth of the library was added after this comparison: most of its magnets, ordered alloys and semimetals, every crystal of over 24 atoms, and those with Pr, Nd or a noble gas.", "properties": {"valence offset": {"bar": "missed, with a mean error in a change of 0.92 eV, against a bar of 0.35 and 1.76 for predicting no change", "least_change_taken_as_resolved": "0.95 eV"}, "conduction offset": {"bar": "missed, with a mean error in a change of 0.70 eV, against a bar of 0.35 and 1.42 for predicting no change", "least_change_taken_as_resolved": "0.95 eV"}}}, "known_limit": "Our DFT code often warns that a k-mesh, which is shifted off Γ, lacks the crystal's symmetry. For 107 bulk crystals with that warning, the HSE06 gaps were within 0.1 eV of VASP's. Its effect on the slabs is untested.", "warnings": ["Nothing tests how far the two crystals would react in time, or whether this interface could be grown. Other faces, endings or oxygen contents can give very different values."], "caution": "Some of these results are doubtful; see the notes after them.", "substrate": {"formula": "Sr3GeO", "space_group": "Pnma", "lattice_lengths_A": [7.117, 10.069, 7.128], "face": "(010)", "cells_in_the_ending": 1, "outer_planes_before_relaxing": "Sr₂O, Sr₂Ge₂ at 2.5 Å (the cut goes through a plane of Sr₄O₂, and leaves it partly filled, with Sr₂O)", "on_the_relaxed_bare_face": "each element's outermost atom lies at a depth of 0.0 Å for Sr, 0.0 Å for O and 2.1 Å for Ge", "hse06_gap_eV": 0.66, "r2scan_rvv10_gap_without_spin_orbit_coupling_eV": 0.51, "spin_orbit_coupling_included": true, "bare_ionisation_energy_eV": 2.03, "bare_electron_affinity_eV": 1.37}, "film": {"formula": "SiC", "space_group": "F-43m", "lattice_lengths_A": [4.35, 4.35, 4.35], "face": "(100)", "cells_in_the_ending": 2, "outer_planes_before_relaxing": "Si, C₂ at 1.1 Å, Si₂ at 2.2 Å", "on_the_relaxed_bare_face": "each element's outermost atom lies at a depth of 0.0 Å for Si and 1.7 Å for C", "note": "The lattice lengths are the unstrained crystal's, and the bare levels the strained film's.", "hse06_gap_eV": 2.22, "r2scan_rvv10_gap_without_spin_orbit_coupling_eV": 1.68, "spin_orbit_coupling_included": false, "bare_ionisation_energy_eV": 6.7, "bare_electron_affinity_eV": 4.48}, "fit": "10 cells of SiC(100) on 2 of Sr₃GeO(010), with [02-1] along [10-1], in 101.5 Å² and 280 atoms; the film is strained by +3.6% and +3.5% in the plane and −2.6% along its normal", "values": {"valence_offset_eV": -1.27, "conduction_offset_eV": 0.29, "work_of_separation_J_per_m2": 2.33, "shortest_distance_across_A": 1.6, "interface_dipole_eV": 3.4, "alignment": "straddling (type I), with the lower conduction edge in Sr₃GeO and the higher valence edge in Sr₃GeO"}, "standard_errors": {}, "definitions": {"valence_offset_eV": "The film's valence edge less the substrate's.", "conduction_offset_eV": "The film's conduction edge less the substrate's.", "work_of_separation_J_per_m2": "The energy to part the interface into two relaxed slabs, with the film still strained.", "shortest_distance_across_A": "The shortest distance between an atom of the substrate and one of the film.", "interface_dipole_eV": "How far joining raises the film's levels against the substrate's, from where a common vacuum level puts them."}, "search": ["the learned potential PET-MAD, with D3's dispersion, relaxed 32 placings of 2 pairs of endings, and has a work of separation of 2.49 J/m² for this one", "Sr₃GeO ends, before relaxing and in one cell of its face, in Sr₂O, Sr₂Ge₂ at 2.5 Å (the cut goes through a plane of Sr₄O₂, and leaves it partly filled, with Sr₂O)", "SiC(100) is made neutral by a partly filled outer plane, and ends, before relaxing and in 2 cells of its face, in Si, C₂ at 1.1 Å, Si₂ at 2.2 Å"], "other_endings": ["in the same DFT with SiC ending in C, Si₂ at 1.1 Å, C₂ at 2.2 Å, which ranks 0.09 J/m² behind: valence offset −2.16 eV, conduction offset −0.59 eV, dipole +4.20 eV and work of separation 2.42 J/m², with a bare ionisation energy of 8.40 eV for SiC and C–O nearest across (its joined cell's furthest atom, of Sr, moved 2.65 Å; less sure, for a field in a slab, charge in r²SCAN's own bands, states deep in a bare slab's gap, a rearranged joined cell, a rearranged bare slab and the start of a reaction or of mixing)"], "bonding": "shortest distance across 1.60 Å (Si–O, the film's atom first); contacts within 1.17 times their covalent radii and 0.7 Å of both atoms' shortest: Si–O 2.0 per nm² at 1.60–1.67 Å, Si–Ge 1.0 per nm² at 2.43 Å, C–Sr 6.9 per nm² at 2.57–3.00 Å, Si–Sr 4.9 per nm² at 3.06–3.45 Å", "structure": {"cell_A": [[7.117, 7.128, 0.0], [-7.117, 7.128, 0.0], [0.0, 0.0, 60.48]], "symbols": "O Sr Sr Sr Sr Ge Ge Sr Sr O O Sr Sr Sr Sr Ge Ge Sr Sr O O Sr Sr Sr Sr Ge Ge Sr Sr O O Sr Sr Sr Sr Ge Ge Sr Sr O O Sr Sr Sr Sr Ge Ge Sr Sr O O Sr Sr Sr Sr Ge Ge Sr Sr O O Sr Sr Sr Sr Ge Ge Sr Sr O O Sr Sr Sr Sr Ge Ge Sr Sr O O Sr Sr Sr Sr Ge Ge Sr Sr O O Sr Sr Sr Sr Ge Ge Sr Sr O Si C C Si Si C C Si Si C C Si Si C C Si Si C C Si Si C C Si Si C C Si Si C C Si Si C C Si Si C C Si Si C C Si Si C C Si Si C C Si Si C C Si Si C C Si Si C C Si Si C C Si Si C C Si Si C C Si Si C C Si Si C C Si Si C C Si Si C C Si Si C C Si Si C C Si Si C C Si Si C C Si Si C C Si Si C C Si Si C C Si Si C C Si Si C C Si Si C C Si Si C C Si Si C C Si Si C C Si Si C C Si Si C C Si Si C C Si Si C C Si Si C C Si Si C C Si Si C C Si Si C C Si Si C C Si", "substrate_atoms": 100, "positions_from_the_learned_potential_A": [[3.64, 3.91, 7.53], [2.04, 5.38, 7.77], [-1.61, 12.13, 7.73], [-0.1, 7.74, 9.83], [-3.65, 9.92, 9.56], [3.86, 6.9, 9.84], [0.24, 3.67, 9.88], [-1.58, 12.24, 11.98], [2.01, 5.51, 11.96], [0.03, 0.05, 12.3], [-3.54, 10.64, 12.37], [1.61, 2.0, 12.66], [-1.99, 8.71, 12.66], [0.04, 6.72, 14.86], [3.6, 3.97, 14.86], [-3.68, 7.16, 14.86], [-0.12, 10.67, 14.86], [-1.95, 8.74, 17.08], [1.61, 1.95, 17.08], [3.56, 3.56, 17.37], [0.0, 0.0, 17.37], [1.95, 5.52, 17.67], [-1.61, 12.3, 17.67], [-0.04, 7.53, 19.89], [-3.6, 10.29, 19.89], [3.68, 7.1, 19.89], [0.12, 3.59, 19.89], [-1.61, 12.3, 22.11], [1.95, 5.52, 22.11], [0.0, 0.0, 22.41], [3.56, 3.56, 22.41], [1.61, 1.95, 22.7], [-1.95, 8.74, 22.7], [0.04, 6.72, 24.92], [3.6, 3.97, 24.92], [-3.68, 7.16, 24.92], [-0.12, 10.67, 24.92], [-2.0, 8.76, 27.14], [1.67, 1.94, 27.17], [3.59, 3.61, 27.44], [0.03, 14.2, 27.47], [1.86, 5.48, 27.78], [-1.7, 12.39, 27.83], [-0.61, 7.31, 30.24], [-3.84, 10.34, 30.25], [3.69, 7.1, 29.69], [0.05, 3.61, 29.49], [5.46, 5.82, 32.13], [2.09, 8.04, 32.61], [3.5, 4.35, 32.28], [-3.48, 3.91, 7.53], [-5.08, 5.38, 7.77], [-1.61, 5.0, 7.73], [-0.1, 0.61, 9.83], [3.47, 9.92, 9.56], [-3.26, 6.9, 9.84], [0.24, 10.8, 9.88], [-1.58, 5.11, 11.98], [-5.11, 5.51, 11.96], [0.03, 7.18, 12.3], [3.58, 10.64, 12.37], [1.61, 9.12, 12.66], [5.13, 8.71, 12.66], [0.04, 13.85, 14.86], [-3.51, 3.97, 14.86], [3.44, 7.16, 14.86], [-0.12, 3.54, 14.86], [5.17, 8.74, 17.08], [1.61, 9.08, 17.08], [3.56, 10.69, 17.37], [-0.0, 7.13, 17.37], [-5.17, 5.52, 17.67], [-1.61, 5.17, 17.67], [-0.04, 0.41, 19.89], [3.51, 10.29, 19.89], [-3.44, 7.1, 19.89], [0.12, 10.72, 19.89], [-1.61, 5.17, 22.11], [-5.17, 5.52, 22.11], [-0.0, 7.13, 22.41], [3.56, 10.69, 22.41], [1.61, 9.08, 22.7], [5.17, 8.74, 22.7], [0.04, 13.85, 24.92], [-3.51, 3.97, 24.92], [3.44, 7.16, 24.92], [-0.12, 3.54, 24.92], [5.27, 8.76, 27.16], [1.73, 8.91, 27.29], [3.52, 10.68, 27.43], [-0.06, 7.19, 27.45], [-5.22, 5.44, 27.77], [-1.69, 5.25, 27.57], [0.26, 0.65, 30.11], [3.96, 10.2, 29.97], [-3.6, 7.26, 29.57], [0.47, 10.64, 31.02], [-0.05, 3.92, 32.6], [-4.0, 5.4, 32.51], [-2.75, 3.33, 32.26], [-3.17, 7.1, 52.95], [-3.6, 7.93, 51.35], [0.08, 0.55, 51.35], [-2.47, 9.23, 50.44], [-5.32, 7.8, 50.44], [-4.68, 6.34, 49.36], [1.17, 2.14, 49.36], [-3.18, 7.09, 48.32], [2.51, 2.81, 48.25], [-3.88, 8.5, 47.23], [-6.74, 7.1, 47.23], [-2.47, 9.23, 46.17], [-5.31, 7.8, 46.17], [-4.6, 6.37, 45.11], [1.09, 2.1, 45.11], [-3.18, 7.09, 44.05], [2.52, 2.81, 44.05], [-3.89, 8.51, 42.99], [-6.74, 7.09, 42.99], [-2.47, 9.23, 41.93], [-5.31, 7.8, 41.93], [-4.6, 6.37, 40.87], [1.09, 2.1, 40.87], [-3.18, 7.09, 39.81], [2.52, 2.81, 39.81], [-3.89, 8.51, 38.76], [-6.73, 7.08, 38.78], [-2.47, 9.22, 37.68], [-5.32, 7.79, 37.71], [-4.59, 6.33, 36.69], [1.02, 2.12, 36.69], [-3.21, 7.03, 35.55], [2.4, 2.79, 35.6], [-4.4, 8.26, 34.59], [-6.33, 7.3, 34.61], [-5.6, 8.23, 33.19], [1.1, 5.68, 52.95], [0.67, 6.5, 51.35], [-2.76, 6.25, 51.35], [1.8, 7.8, 50.44], [-1.05, 6.37, 50.44], [-0.41, 4.91, 49.36], [-1.68, 7.84, 49.36], [1.09, 5.66, 48.32], [-0.33, 8.51, 48.25], [0.39, 7.08, 47.23], [-2.47, 5.67, 47.23], [1.8, 7.8, 46.17], [-1.04, 6.37, 46.17], [-0.33, 4.95, 45.11], [-1.75, 7.8, 45.11], [1.09, 5.66, 44.05], [-0.33, 8.51, 44.05], [0.38, 7.09, 42.99], [-2.47, 5.66, 42.99], [1.8, 7.8, 41.93], [-1.04, 6.37, 41.93], [-0.33, 4.95, 40.87], [-1.75, 7.8, 40.87], [1.09, 5.66, 39.81], [-0.33, 8.51, 39.81], [0.38, 7.09, 38.74], [-2.46, 5.67, 38.77], [1.81, 7.81, 37.68], [-1.06, 6.39, 37.66], [-0.35, 4.93, 36.63], [-1.78, 7.84, 36.59], [1.08, 5.68, 35.56], [-0.3, 8.54, 35.49], [0.45, 7.1, 34.51], [-2.34, 5.73, 34.53], [-1.07, 6.67, 33.58], [2.53, 9.95, 52.95], [2.09, 10.78, 51.35], [-1.34, 10.53, 51.35], [-3.89, 4.95, 50.44], [0.38, 10.65, 50.44], [1.01, 9.19, 49.36], [-0.26, 12.12, 49.36], [2.51, 9.94, 48.32], [1.09, 12.79, 48.25], [1.81, 11.35, 47.23], [-1.05, 9.95, 47.23], [-3.89, 4.95, 46.17], [0.38, 10.65, 46.17], [1.09, 9.23, 45.11], [-0.33, 12.08, 45.11], [2.52, 9.94, 44.05], [1.09, 12.79, 44.05], [1.8, 11.36, 42.99], [-1.04, 9.94, 42.99], [-3.89, 4.95, 41.93], [0.38, 10.65, 41.93], [1.09, 9.23, 40.87], [-0.33, 12.08, 40.87], [2.52, 9.94, 39.81], [1.09, 12.79, 39.81], [1.79, 11.36, 38.78], [-1.03, 9.94, 38.74], [-3.89, 4.95, 37.76], [0.4, 10.65, 37.66], [1.15, 9.23, 36.59], [-0.32, 12.1, 36.6], [2.59, 10.03, 35.53], [1.16, 12.76, 35.54], [1.76, 11.34, 34.47], [-0.98, 9.97, 34.5], [0.36, 10.67, 33.47], [-0.32, 1.4, 52.95], [-0.75, 2.23, 51.35], [2.93, 9.1, 51.35], [0.38, 3.53, 50.44], [4.65, 9.23, 50.44], [5.28, 7.76, 49.36], [-3.1, 3.56, 49.36], [-0.33, 1.38, 48.32], [-1.76, 4.24, 48.25], [-1.04, 2.8, 47.23], [3.22, 8.53, 47.23], [0.38, 3.52, 46.17], [4.65, 9.23, 46.17], [5.36, 7.8, 45.11], [-3.18, 3.52, 45.11], [-0.33, 1.38, 44.05], [-1.75, 4.24, 44.05], [-1.04, 2.81, 42.99], [3.23, 8.51, 42.99], [0.38, 3.52, 41.93], [4.65, 9.23, 41.93], [5.36, 7.8, 40.87], [-3.18, 3.52, 40.87], [-0.33, 1.38, 39.81], [-1.75, 4.24, 39.81], [-1.05, 2.81, 38.77], [3.23, 8.51, 38.76], [0.36, 3.55, 37.72], [4.65, 9.23, 37.71], [5.41, 7.73, 36.72], [-3.19, 3.58, 36.71], [-0.37, 1.37, 35.64], [-1.84, 4.27, 35.57], [-1.56, 2.54, 34.69], [3.85, 8.8, 34.62], [4.89, 9.09, 33.05], [-1.74, 11.38, 52.95], [4.94, 5.08, 51.35], [1.51, 4.82, 51.35], [6.07, 6.38, 50.44], [3.22, 4.95, 50.44], [-3.26, 10.61, 49.36], [2.59, 6.41, 49.36], [-1.76, 11.36, 48.32], [3.94, 7.09, 48.25], [4.66, 5.65, 47.23], [1.8, 4.25, 47.23], [6.07, 6.37, 46.17], [3.23, 4.95, 46.17], [-3.18, 10.65, 45.11], [2.52, 6.37, 45.11], [-1.75, 11.36, 44.05], [3.94, 7.09, 44.05], [4.65, 5.66, 42.99], [1.8, 4.24, 42.99], [6.07, 6.37, 41.93], [3.23, 4.95, 41.93], [-3.18, 10.65, 40.87], [2.52, 6.37, 40.87], [-1.75, 11.36, 39.81], [3.94, 7.09, 39.81], [4.65, 5.64, 38.76], [1.81, 4.25, 38.75], [6.1, 6.33, 37.73], [3.23, 4.95, 37.66], [-3.2, 10.6, 36.61], [2.54, 6.42, 36.61], [-1.74, 11.34, 35.51], [4.05, 7.1, 35.58], [4.59, 5.65, 34.55], [1.74, 4.21, 34.58], [3.25, 4.71, 33.82]], "relaxed_positions_A": [[3.64, 3.91, 7.53], [2.04, 5.38, 7.77], [-1.61, 12.13, 7.73], [-0.1, 7.74, 9.83], [-3.65, 9.92, 9.56], [3.86, 6.9, 9.84], [0.24, 3.67, 9.88], [-1.58, 12.24, 11.98], [2.01, 5.51, 11.96], [0.03, 0.05, 12.3], [-3.54, 10.64, 12.37], [1.61, 2.0, 12.66], [-1.99, 8.71, 12.66], [0.04, 6.72, 14.86], [3.6, 3.97, 14.86], [-3.68, 7.16, 14.86], [-0.12, 10.67, 14.86], [-1.95, 8.74, 17.08], [1.61, 1.95, 17.08], [3.56, 3.56, 17.37], [0.0, 0.0, 17.37], [1.95, 5.52, 17.67], [-1.61, 12.3, 17.67], [-0.04, 7.53, 19.89], [-3.6, 10.29, 19.89], [3.68, 7.1, 19.89], [0.12, 3.59, 19.89], [-1.61, 12.3, 22.11], [1.95, 5.52, 22.11], [0.0, 0.0, 22.41], [3.56, 3.56, 22.41], [1.61, 1.95, 22.7], [-1.95, 8.74, 22.7], [0.04, 6.72, 24.92], [3.6, 3.97, 24.92], [-3.68, 7.16, 24.92], [-0.12, 10.67, 24.92], [-1.92, 8.86, 27.13], [1.73, 1.86, 27.16], [3.57, 3.62, 27.41], [-0.0, 14.21, 27.46], [1.79, 5.44, 27.73], [-1.82, 12.49, 27.76], [-0.54, 7.38, 30.2], [-3.88, 10.33, 30.27], [3.6, 7.17, 29.66], [0.01, 3.62, 29.43], [5.46, 5.87, 32.1], [2.19, 8.02, 32.66], [3.49, 4.43, 32.22], [-3.48, 3.91, 7.53], [-5.08, 5.38, 7.77], [-1.61, 5.0, 7.73], [-0.1, 0.61, 9.83], [3.47, 9.92, 9.56], [-3.26, 6.9, 9.84], [0.24, 10.8, 9.88], [-1.58, 5.11, 11.98], [-5.11, 5.51, 11.96], [0.03, 7.18, 12.3], [3.58, 10.64, 12.37], [1.61, 9.12, 12.66], [5.13, 8.71, 12.66], [0.04, 13.85, 14.86], [-3.51, 3.97, 14.86], [3.44, 7.16, 14.86], [-0.12, 3.54, 14.86], [5.17, 8.74, 17.08], [1.61, 9.08, 17.08], [3.56, 10.69, 17.37], [0.0, 7.13, 17.37], [-5.17, 5.52, 17.67], [-1.61, 5.17, 17.67], [-0.04, 0.41, 19.89], [3.51, 10.29, 19.89], [-3.44, 7.1, 19.89], [0.12, 10.72, 19.89], [-1.61, 5.17, 22.11], [-5.17, 5.52, 22.11], [0.0, 7.13, 22.41], [3.56, 10.69, 22.41], [1.61, 9.08, 22.7], [5.17, 8.74, 22.7], [0.04, 13.85, 24.92], [-3.51, 3.97, 24.92], [3.44, 7.16, 24.92], [-0.12, 3.54, 24.92], [5.32, 8.85, 27.15], [1.77, 8.87, 27.24], [3.5, 10.7, 27.41], [-0.08, 7.2, 27.46], [-5.37, 5.34, 27.84], [-1.79, 5.35, 27.56], [0.2, 0.71, 30.13], [3.9, 10.28, 29.95], [-3.63, 7.22, 29.54], [0.52, 10.71, 30.96], [-0.15, 4.04, 32.58], [-4.03, 5.4, 32.52], [-2.68, 3.35, 32.2], [-3.16, 7.08, 52.94], [-3.59, 7.91, 51.34], [0.1, 0.53, 51.34], [-2.46, 9.21, 50.43], [-5.31, 7.78, 50.42], [-4.67, 6.31, 49.34], [1.18, 2.12, 49.34], [-3.17, 7.07, 48.31], [2.52, 2.79, 48.24], [-3.87, 8.48, 47.22], [-6.73, 7.08, 47.22], [-2.46, 9.2, 46.16], [-5.3, 7.78, 46.16], [-4.59, 6.35, 45.1], [1.1, 2.08, 45.1], [-3.17, 7.07, 44.04], [2.53, 2.79, 44.04], [-3.88, 8.49, 42.98], [-6.72, 7.07, 42.98], [-2.46, 9.2, 41.92], [-5.3, 7.78, 41.92], [-4.59, 6.35, 40.86], [1.1, 2.08, 40.86], [-3.17, 7.07, 39.8], [2.53, 2.79, 39.8], [-3.88, 8.49, 38.73], [-6.72, 7.05, 38.76], [-2.46, 9.2, 37.66], [-5.31, 7.77, 37.69], [-4.57, 6.29, 36.67], [1.03, 2.11, 36.69], [-3.24, 7.01, 35.52], [2.39, 2.75, 35.57], [-4.58, 8.16, 34.63], [-6.1, 7.4, 34.61], [-5.53, 8.29, 33.04], [1.11, 5.66, 52.94], [0.68, 6.48, 51.34], [-2.75, 6.23, 51.34], [1.81, 7.78, 50.43], [-1.04, 6.35, 50.42], [-0.4, 4.89, 49.34], [-1.67, 7.82, 49.34], [1.1, 5.64, 48.31], [-0.32, 8.49, 48.24], [0.4, 7.05, 47.22], [-2.46, 5.65, 47.22], [1.82, 7.78, 46.16], [-1.03, 6.35, 46.16], [-0.32, 4.93, 45.1], [-1.74, 7.78, 45.1], [1.1, 5.64, 44.04], [-0.32, 8.49, 44.04], [0.39, 7.07, 42.98], [-2.46, 5.64, 42.98], [1.82, 7.78, 41.92], [-1.03, 6.35, 41.92], [-0.32, 4.93, 40.86], [-1.74, 7.78, 40.86], [1.1, 5.64, 39.8], [-0.32, 8.49, 39.8], [0.39, 7.07, 38.72], [-2.44, 5.65, 38.76], [1.83, 7.78, 37.65], [-1.05, 6.37, 37.64], [-0.33, 4.91, 36.6], [-1.78, 7.81, 36.55], [1.09, 5.66, 35.53], [-0.29, 8.51, 35.47], [0.45, 7.06, 34.45], [-2.33, 5.73, 34.48], [-1.12, 6.78, 33.55], [2.54, 9.93, 52.94], [2.1, 10.76, 51.34], [-1.33, 10.51, 51.34], [-3.88, 4.93, 50.43], [0.39, 10.63, 50.42], [1.02, 9.17, 49.34], [-0.24, 12.1, 49.34], [2.52, 9.92, 48.31], [1.1, 12.77, 48.24], [1.82, 11.33, 47.22], [-1.04, 9.93, 47.22], [-3.88, 4.93, 46.16], [0.39, 10.63, 46.16], [1.1, 9.2, 45.1], [-0.32, 12.06, 45.1], [2.53, 9.92, 44.04], [1.1, 12.77, 44.04], [1.82, 11.34, 42.98], [-1.03, 9.92, 42.98], [-3.88, 4.93, 41.92], [0.39, 10.63, 41.92], [1.1, 9.2, 40.86], [-0.32, 12.06, 40.86], [2.53, 9.92, 39.8], [1.1, 12.77, 39.8], [1.8, 11.34, 38.76], [-1.02, 9.92, 38.71], [-3.88, 4.93, 37.75], [0.42, 10.63, 37.63], [1.17, 9.19, 36.55], [-0.31, 12.09, 36.56], [2.61, 10.01, 35.5], [1.18, 12.76, 35.5], [1.73, 11.3, 34.42], [-0.97, 9.93, 34.43], [0.35, 10.64, 33.39], [-0.31, 1.38, 52.94], [-0.74, 2.21, 51.34], [2.94, 9.08, 51.34], [0.39, 3.51, 50.43], [4.66, 9.21, 50.42], [5.29, 7.74, 49.34], [-3.09, 3.54, 49.34], [-0.32, 1.36, 48.31], [-1.75, 4.22, 48.24], [-1.03, 2.78, 47.22], [3.23, 8.51, 47.22], [0.39, 3.5, 46.16], [4.66, 9.2, 46.16], [5.37, 7.78, 45.1], [-3.17, 3.5, 45.1], [-0.32, 1.36, 44.04], [-1.74, 4.22, 44.04], [-1.03, 2.79, 42.98], [3.24, 8.49, 42.98], [0.39, 3.5, 41.92], [4.66, 9.2, 41.92], [5.37, 7.78, 40.86], [-3.17, 3.5, 40.86], [-0.32, 1.36, 39.8], [-1.74, 4.22, 39.8], [-1.04, 2.8, 38.76], [3.24, 8.49, 38.74], [0.36, 3.54, 37.71], [4.67, 9.21, 37.68], [5.44, 7.71, 36.69], [-3.19, 3.57, 36.67], [-0.33, 1.36, 35.61], [-1.82, 4.26, 35.55], [-1.61, 2.48, 34.68], [3.96, 8.83, 34.61], [4.94, 9.08, 32.97], [-1.73, 11.36, 52.94], [4.95, 5.06, 51.34], [1.52, 4.8, 51.34], [6.08, 6.36, 50.43], [3.23, 4.93, 50.42], [-3.25, 10.59, 49.34], [2.6, 6.39, 49.34], [-1.75, 11.34, 48.31], [3.95, 7.07, 48.24], [4.67, 5.63, 47.22], [1.81, 4.23, 47.22], [6.08, 6.35, 46.16], [3.24, 4.93, 46.16], [-3.17, 10.63, 45.1], [2.53, 6.35, 45.1], [-1.74, 11.34, 44.04], [3.95, 7.07, 44.04], [4.66, 5.64, 42.98], [1.82, 4.22, 42.98], [6.08, 6.35, 41.92], [3.24, 4.93, 41.92], [-3.17, 10.63, 40.86], [2.53, 6.35, 40.86], [-1.74, 11.34, 39.8], [3.95, 7.07, 39.8], [4.66, 5.62, 38.74], [1.82, 4.23, 38.73], [6.11, 6.32, 37.71], [3.24, 4.92, 37.63], [-3.18, 10.57, 36.56], [2.55, 6.4, 36.58], [-1.73, 11.32, 35.49], [4.07, 7.07, 35.56], [4.59, 5.62, 34.51], [1.74, 4.17, 34.53], [3.24, 4.7, 33.78]], "largest_force_eV_per_A": 0.073}, "notes_on_the_results": {"warnings": ["Sr₃GeO's bare levels, and so the dipole, are those of its partly filled plane, and may be far from a real surface's. So may the line-up, where the crystals hardly bond.", "SiC's bare levels, and so the dipole, are those of its partly filled plane, and may be far from a real surface's. So may the line-up, where the crystals hardly bond.", "The joined cell has next to no gap in r²SCAN, so the offsets depend on how the states there are filled.", "The joined cell has rearranged, moving an atom of Sr in Sr₃GeO by 2.6 Å, and another search could end elsewhere.", "The crystals have begun to react or mix, and the values include that. These atoms have lost at least half of their shortest bonds to their own crystal, and are bonded to the other: 1 Sr of Sr₃GeO (from O to C).", "Alone, the slab of Sr₃GeO has rearranged, moving an atom of Sr by 3.0 Å, much as in the joined cell. Its bare levels are that slab's, and the work is measured against it."]}, "run_times": ["structure search with the learned potential PET-MAD and D3 (280 atoms): 957 s on 16 vCPUs (AMD EPYC).", "r²SCAN+rVV10 potentials and edges of a bulk crystal in our DFT code, 2 runs (2 to 20 atoms): 6 to 9 s each on 16 vCPUs (AMD EPYC, Intel Xeon).", "HSE06 band edges of a bulk crystal in our DFT code (20 atoms): 9 s on 60 vCPUs (AMD EPYC).", "HSE06 band edges of a bulk crystal in our DFT code (2 atoms): 8 s on 16 vCPUs (Intel Xeon).", "r²SCAN+rVV10 relaxation of a slab in our DFT code, 5 runs (100 to 280 atoms): 147 to 2,408 s each on 16 vCPUs (AMD EPYC).", "r²SCAN+rVV10 single point of a slab in our DFT code, 5 runs (100 to 280 atoms): 49 to 435 s each on 16 vCPUs (AMD EPYC, Intel Xeon)."]}